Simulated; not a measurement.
{"series": "Diffusion of Ti in place of Al, with one Al vacancy, along grain boundaries of CuAl2 (θ phase)", "what_changes": "the boundary", "about": "These values are gathered from the members' own records, and the series may have further members that aren't given here. A pair of members is compared in the methods that have both. The methods disagree on it if two put it in opposite orders, each by more than any stated margin, and it's otherwise too close to tell if one is within that margin. Signs are counted likewise. A percentage is null where the mean size is within the margin. Agreement between methods doesn't show that they're right.", "quantities": [{"quantity": "migration barrier in the easiest direction, in eV", "methods_and_checks": ["r²SCAN forms and saddles in the DFT code, from a learned potential's search, with the other methods as single points on those structures, scaled to their own lattices. They're at 0 K, with one defect in a small periodic cell. Each migration barrier counts from the lowest state in its own cell, so a boundary that binds the mover can have a higher one than the crystal and still carry more. A migration barrier leaves out the cost of forming the defect. Antisites weren't sought beside a guest, while one of the host's own defects stands for any small group that was found with that atom less or more. Too few measurements could be compared to pass or fail our migration barriers in conducting compounds. The mean error of r²SCAN was 1.56 eV for 3 loosely measured activation energies of guests in films of TiN (205% of their size, with all of ours too high). Such measurements disagree widely, and a film may have open gaps between its grains."], "members": [{"member": "(101)[010] symmetric tilt boundary", "r²SCAN": 1.28, "PBEsol": 1.14, "RPBE": 1.12}, {"member": "(112)[1-10] symmetric tilt boundary", "note": "At the boundary its lowest form is Cu on Al and an empty site of Cu, which in r²SCAN is 1.06 eV under the lowest listed one with no antisite. For Ti in place of Al, with one Al vacancy, at the boundary: its lowest form has an atom on another element's site, and might come apart. Such forms weren't sought systematically, so other cells may have one that was missed. In r²SCAN, at the relaxations' settings, it lies 0.39 eV under the lowest relaxed form with none, from which its barriers would be that much lower. For Ti in place of Al, with one Al vacancy, at the boundary: its route along [1-10] passes a form with an atom on another element's site, and such routes weren't sought systematically. At the boundary a lone Al vacancy's lowest form has antisites in r²SCAN. Those weren't sought systematically beside the guest, so the pair may be only metastable, and its values don't compare with that vacancy's.", "r²SCAN": 1.63, "PBEsol": 1.6, "RPBE": 1.39}, {"member": "Σ5 (310)[001] symmetric tilt boundary", "r²SCAN": 1.53, "PBEsol": 1.4, "RPBE": 1.35}, {"member": "(211) twin boundary", "note": "At the boundary a lone Al vacancy's lowest form has antisites in r²SCAN. Those weren't sought systematically beside the guest, so the pair may be only metastable, and its values don't compare with that vacancy's.", "r²SCAN": 1.4, "PBEsol": 1.29, "RPBE": 1.19}], "agreement": {"margin": 0.05, "all methods": {"on_each_member's_sign": {"agree": 4, "disagree": 0}, "on_each_pair's_order": {"agree": 5, "disagree": 0, "too_close_to_tell": 1}}, "PBEsol against r²SCAN": {"on_each_member's_sign": {"agree": 4, "disagree": 0}, "on_each_pair's_order": {"agree": 6, "disagree": 0}, "mean_difference": -0.102, "mean_absolute_difference_as_percent_of_the_mean_size": 7.0, "mean_absolute_difference_in_changes_between_members_as_percent_of_their_mean_size": 29.7}, "RPBE against r²SCAN": {"on_each_member's_sign": {"agree": 4, "disagree": 0}, "on_each_pair's_order": {"agree": 5, "disagree": 0, "too_close_to_tell": 1}, "mean_difference": -0.197, "mean_absolute_difference_as_percent_of_the_mean_size": 13.5, "mean_absolute_difference_in_changes_between_members_as_percent_of_their_mean_size": 22.9}}}, {"quantity": "segregation energy of the lowest state, in eV (negative where it's bound)", "methods_and_checks": ["r²SCAN forms and saddles in the DFT code, from a learned potential's search, with the other methods as single points on those structures, scaled to their own lattices. They're at 0 K, with one defect in a small periodic cell. Each migration barrier counts from the lowest state in its own cell, so a boundary that binds the mover can have a higher one than the crystal and still carry more. A migration barrier leaves out the cost of forming the defect. Antisites weren't sought beside a guest, while one of the host's own defects stands for any small group that was found with that atom less or more. Too few measurements could be compared to pass or fail our migration barriers in conducting compounds. The mean error of r²SCAN was 1.56 eV for 3 loosely measured activation energies of guests in films of TiN (205% of their size, with all of ours too high). Such measurements disagree widely, and a film may have open gaps between its grains. "], "members": [{"member": "(101)[010] symmetric tilt boundary", "r²SCAN": -0.07, "PBEsol": -0.06, "RPBE": -0.05}, {"member": "(112)[1-10] symmetric tilt boundary", "note": "At the boundary its lowest form is Cu on Al and an empty site of Cu, which in r²SCAN is 1.06 eV under the lowest listed one with no antisite. For Ti in place of Al, with one Al vacancy, at the boundary: its lowest form has an atom on another element's site, and might come apart. Such forms weren't sought systematically, so other cells may have one that was missed. In r²SCAN, at the relaxations' settings, it lies 0.39 eV under the lowest relaxed form with none, from which its barriers would be that much lower. For Ti in place of Al, with one Al vacancy, at the boundary: its route along [1-10] passes a form with an atom on another element's site, and such routes weren't sought systematically. At the boundary a lone Al vacancy's lowest form has antisites in r²SCAN. Those weren't sought systematically beside the guest, so the pair may be only metastable, and its values don't compare with that vacancy's.", "r²SCAN": -0.49, "PBEsol": -0.62, "RPBE": -0.52}, {"member": "Σ5 (310)[001] symmetric tilt boundary", "r²SCAN": -0.41, "PBEsol": -0.47, "RPBE": -0.44}, {"member": "(211) twin boundary", "note": "At the boundary a lone Al vacancy's lowest form has antisites in r²SCAN. Those weren't sought systematically beside the guest, so the pair may be only metastable, and its values don't compare with that vacancy's.", "r²SCAN": -0.27, "PBEsol": -0.3, "RPBE": -0.3}], "agreement": {"margin": 0.05, "all methods": {"on_each_member's_sign": {"agree": 3, "disagree": 0, "too_close_to_tell": 1}, "on_each_pair's_order": {"agree": 6, "disagree": 0}}, "PBEsol against r²SCAN": {"on_each_member's_sign": {"agree": 4, "disagree": 0}, "on_each_pair's_order": {"agree": 6, "disagree": 0}, "mean_difference": -0.0525, "mean_absolute_difference_as_percent_of_the_mean_size": 18.5, "mean_absolute_difference_in_changes_between_members_as_percent_of_their_mean_size": 32.1}, "RPBE against r²SCAN": {"on_each_member's_sign": {"agree": 3, "disagree": 0, "too_close_to_tell": 1}, "on_each_pair's_order": {"agree": 6, "disagree": 0}, "mean_difference": -0.0175, "mean_absolute_difference_as_percent_of_the_mean_size": 8.9, "mean_absolute_difference_in_changes_between_members_as_percent_of_their_mean_size": 10.7}}}, {"quantity": "migration barrier in the easiest direction less the perfect crystal's, in eV", "methods_and_checks": ["r²SCAN forms and saddles in the DFT code, from a learned potential's search, with the other methods as single points on those structures, scaled to their own lattices. They're at 0 K, with one defect in a small periodic cell. Each migration barrier counts from the lowest state in its own cell, so a boundary that binds the mover can have a higher one than the crystal and still carry more. A migration barrier leaves out the cost of forming the defect. Antisites weren't sought beside a guest, while one of the host's own defects stands for any small group that was found with that atom less or more. Too few measurements could be compared to pass or fail our migration barriers in conducting compounds. The mean error of r²SCAN was 1.56 eV for 3 loosely measured activation energies of guests in films of TiN (205% of their size, with all of ours too high). Such measurements disagree widely, and a film may have open gaps between its grains."], "members": [{"member": "(101)[010] symmetric tilt boundary", "r²SCAN": -0.22, "PBEsol": -0.24, "RPBE": -0.21}, {"member": "(112)[1-10] symmetric tilt boundary", "note": "At the boundary its lowest form is Cu on Al and an empty site of Cu, which in r²SCAN is 1.06 eV under the lowest listed one with no antisite. For Ti in place of Al, with one Al vacancy, at the boundary: its lowest form has an atom on another element's site, and might come apart. Such forms weren't sought systematically, so other cells may have one that was missed. In r²SCAN, at the relaxations' settings, it lies 0.39 eV under the lowest relaxed form with none, from which its barriers would be that much lower. For Ti in place of Al, with one Al vacancy, at the boundary: its route along [1-10] passes a form with an atom on another element's site, and such routes weren't sought systematically. At the boundary a lone Al vacancy's lowest form has antisites in r²SCAN. Those weren't sought systematically beside the guest, so the pair may be only metastable, and its values don't compare with that vacancy's.", "r²SCAN": 0.13, "PBEsol": 0.21, "RPBE": 0.06}, {"member": "Σ5 (310)[001] symmetric tilt boundary", "r²SCAN": 0.03, "PBEsol": 0.01, "RPBE": 0.02}, {"member": "(211) twin boundary", "note": "At the boundary a lone Al vacancy's lowest form has antisites in r²SCAN. Those weren't sought systematically beside the guest, so the pair may be only metastable, and its values don't compare with that vacancy's.", "r²SCAN": -0.1, "PBEsol": -0.1, "RPBE": -0.14}], "agreement": {"margin": 0.05, "all methods": {"on_each_member's_sign": {"agree": 3, "disagree": 0, "too_close_to_tell": 1}, "on_each_pair's_order": {"agree": 5, "disagree": 0, "too_close_to_tell": 1}}, "PBEsol against r²SCAN": {"on_each_member's_sign": {"agree": 3, "disagree": 0, "too_close_to_tell": 1}, "on_each_pair's_order": {"agree": 6, "disagree": 0}, "mean_difference": 0.01, "mean_absolute_difference_as_percent_of_the_mean_size": 25.0, "mean_absolute_difference_in_changes_between_members_as_percent_of_their_mean_size": 27.1}, "RPBE against r²SCAN": {"on_each_member's_sign": {"agree": 3, "disagree": 0, "too_close_to_tell": 1}, "on_each_pair's_order": {"agree": 5, "disagree": 0, "too_close_to_tell": 1}, "mean_difference": -0.0275, "mean_absolute_difference_as_percent_of_the_mean_size": 27.1, "mean_absolute_difference_in_changes_between_members_as_percent_of_their_mean_size": 22.9}}}, {"quantity": "activation energy of that mover's dilute flux in the easiest direction less the perfect crystal's, in eV (with the segregation energy counted)", "methods_and_checks": ["r²SCAN forms and saddles in the DFT code, from a learned potential's search, with the other methods as single points on those structures, scaled to their own lattices. They're at 0 K, with one defect in a small periodic cell. Each migration barrier counts from the lowest state in its own cell, so a boundary that binds the mover can have a higher one than the crystal and still carry more. A migration barrier leaves out the cost of forming the defect. Antisites weren't sought beside a guest, while one of the host's own defects stands for any small group that was found with that atom less or more. Too few measurements could be compared to pass or fail our migration barriers in conducting compounds. The mean error of r²SCAN was 1.56 eV for 3 loosely measured activation energies of guests in films of TiN (205% of their size, with all of ours too high). Such measurements disagree widely, and a film may have open gaps between its grains. "], "members": [{"member": "(101)[010] symmetric tilt boundary", "r²SCAN": -0.28, "PBEsol": -0.31, "RPBE": -0.26}, {"member": "(112)[1-10] symmetric tilt boundary", "note": "At the boundary its lowest form is Cu on Al and an empty site of Cu, which in r²SCAN is 1.06 eV under the lowest listed one with no antisite. For Ti in place of Al, with one Al vacancy, at the boundary: its lowest form has an atom on another element's site, and might come apart. Such forms weren't sought systematically, so other cells may have one that was missed. In r²SCAN, at the relaxations' settings, it lies 0.39 eV under the lowest relaxed form with none, from which its barriers would be that much lower. For Ti in place of Al, with one Al vacancy, at the boundary: its route along [1-10] passes a form with an atom on another element's site, and such routes weren't sought systematically. At the boundary a lone Al vacancy's lowest form has antisites in r²SCAN. Those weren't sought systematically beside the guest, so the pair may be only metastable, and its values don't compare with that vacancy's.", "r²SCAN": -0.36, "PBEsol": -0.41, "RPBE": -0.45}, {"member": "Σ5 (310)[001] symmetric tilt boundary", "r²SCAN": -0.38, "PBEsol": -0.46, "RPBE": -0.42}, {"member": "(211) twin boundary", "note": "At the boundary a lone Al vacancy's lowest form has antisites in r²SCAN. Those weren't sought systematically beside the guest, so the pair may be only metastable, and its values don't compare with that vacancy's.", "r²SCAN": -0.37, "PBEsol": -0.41, "RPBE": -0.44}], "agreement": {"margin": 0.05, "all methods": {"on_each_member's_sign": {"agree": 4, "disagree": 0}, "on_each_pair's_order": {"agree": 3, "disagree": 0, "too_close_to_tell": 3}}, "PBEsol against r²SCAN": {"on_each_member's_sign": {"agree": 4, "disagree": 0}, "on_each_pair's_order": {"agree": 3, "disagree": 0, "too_close_to_tell": 3}, "mean_difference": -0.05, "mean_absolute_difference_as_percent_of_the_mean_size": 14.4, "mean_absolute_difference_in_changes_between_members_as_percent_of_their_mean_size": 51.6}, "RPBE against r²SCAN": {"on_each_member's_sign": {"agree": 4, "disagree": 0}, "on_each_pair's_order": {"agree": 3, "disagree": 0, "too_close_to_tell": 3}, "mean_difference": -0.045, "mean_absolute_difference_as_percent_of_the_mean_size": 15.8, "mean_absolute_difference_in_changes_between_members_as_percent_of_their_mean_size": 116.1}}}]}